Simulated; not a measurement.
{"material": "Pm-3m MgPd(110) on P-4m2 Si₃Ge(112) [diamond structure (110)]", "family": "metals on semiconductors and insulators", "design": {"substrate": "Si3Ge", "film": "MgPd", "fit": 1}, "method": "One abrupt interface between two stoichiometric slabs in vacuum, at 0 K, with the film strained to the substrate. Indices are on the axes of each space group's standard setting. Each crystal was relaxed beforehand in r²SCAN+rVV10 in VASP. The learned potential PET-MAD ranked its faces and endings, and with D3 chose the arrangement, and but for magnetic metals and some other magnets set the film's thinning and inner displacements and each slab's far face, which DFT holds as they are. r²SCAN+rVV10 in our DFT code (PAW, 480 eV, dipole correction) relaxed up to 6 Å on each side of the interface, and the same atoms of each slab alone, for up to three pairs of endings. The values are those of the pair with the highest work of separation less the cost of its two cuts, which is the potential's less what the bare slabs gain in DFT. Band edges are those of the unstrained bulk crystals in HSE06, plus any spin–orbit shift from r²SCAN in VASP, lined up by the atoms' potentials in each slab's middle, and followed to the interface along any field there.", "check_against_measurements": {"summary": "The barriers were compared with published measurements on 249 pairs, whatever face was measured and with a pair's two barriers related by its measured gap, and were 0.45 eV off for electrons and 0.53 for holes (root mean square), with the largest misses on wide gaps. Their differences between two substrates under one metal beat predicting none, though for electrons only narrowly without the gaps of over 5 eV, but those between two metals on one substrate didn't: they were 0.44 eV off against 0.38, though 70% of those measured at 0.2 eV or more had the right sign. The works were compared with those of 62 pairs, mostly from liquid drops on ceramics or glass and then raised by 28% (the median by which the solid metals' calculated surface energies exceed their liquids' measured surface tensions), and were 0.76 J/m² too high on average, most of all on nitrides, SiC and diamond, and their differences were worse than predicting none (1.04 against 0.54 J/m²). The dipole is unchecked. Where two metals' barriers were calculated to differ by 0.65 eV or more, the measured difference was typically a third of that, so a ranking of metals is the calculation's, and may not hold in real contacts. The 25 electron barriers that were calculated at 0.6 eV or less, with 1.5 eV or more for holes, were 0.5 eV too low on average. About a fifth of the library was added after this comparison: most of its magnets, ordered alloys and semimetals, every crystal of over 24 atoms, and those with Pr, Nd or a noble gas. Eleven electron barriers with those metals, seven of them Cr's, were then 0.77 eV off, or 0.43 without Cr on BN, which was 2.2 eV too low. Three more were stopped unfinished.", "properties": {"electron barrier": {"bar": "missed, with an error in a change of substrate of 0.63 eV, against a bar of 0.40 and 1.31 for predicting no change", "least_change_taken_as_resolved": "0.65 eV"}, "hole barrier": {"bar": "missed, with an error in a change of substrate of 0.80 eV, against a bar of 0.40 and 1.71 for predicting no change", "least_change_taken_as_resolved": "0.8 eV"}}, "failed": {"a barrier's change between two metals on one substrate": "an error of 0.44 eV, against a bar of 0.40 and 0.38 for predicting no change", "work of separation": "an error in a change of 1.04 J/m², against a bar of 0.45 and 0.54 for predicting no change"}}, "known_limit": "Against measurements of liquid metals on crystals with a gap, this method's works of separation did worse than predicting no change. They are those of ideal, clean faces, and can be many times the measured ones, above all on diamond, SiC and nitrides.", "warnings": ["Si₃Ge is a small ordered cell, which stands for a crystal whose mixed atoms are usually disordered. Its gap and band edges may differ from a random one's by a few tenths of an eV.", "Nothing tests how far the two crystals would react in time, or whether this interface could be grown. Other faces, endings or oxygen contents can give very different values."], "caution": "Some of these results are doubtful; see the notes after them.", "substrate": {"formula": "Si3Ge", "space_group": "P-4m2", "lattice_lengths_A": [3.868, 3.868, 5.496], "face": "(112)", "cells_in_the_ending": 1, "outer_planes_before_relaxing": "Si₃Ge, Si₃Ge at 2.0 Å", "on_the_relaxed_bare_face": "each element's outermost atom lies at a depth of 0.0 Å for Ge and 0.3 Å for Si", "hse06_gap_eV": 0.82, "r2scan_rvv10_gap_without_spin_orbit_coupling_eV": 0.47, "spin_orbit_coupling_included": true, "bare_ionisation_energy_eV": 5.25, "bare_electron_affinity_eV": 4.43}, "film": {"formula": "MgPd", "space_group": "Pm-3m", "lattice_lengths_A": [3.142, 3.142, 3.142], "face": "(110)", "cells_in_the_ending": 1, "outer_planes_before_relaxing": "MgPd, MgPd at 2.2 Å", "on_the_relaxed_bare_face": "each element's outermost atom lies at a depth of 0.0 Å for Mg and 0.3 Å for Pd", "note": "The lattice lengths are the unstrained crystal's, and the bare levels the strained film's.", "bare_work_function_eV": 4.15}, "fit": "3 cells of MgPd(110) on 1 of Si₃Ge(112), with [1-11] along [1-10], in 42.4 Å² and 88 atoms; the film is strained by +0.8% and +0.5% in the plane and −0.3% along its normal", "values": {"electron_barrier_eV": 0.49, "hole_barrier_eV": 0.34, "work_of_separation_J_per_m2": 2.5, "shortest_distance_across_A": 2.4, "interface_dipole_eV": -0.76}, "standard_errors": {}, "definitions": {"electron_barrier_eV": "The substrate's conduction edge less the Fermi level.", "hole_barrier_eV": "The Fermi level less the substrate's valence edge.", "work_of_separation_J_per_m2": "The energy to part the interface into two relaxed slabs, with the film still strained.", "shortest_distance_across_A": "The shortest distance between an atom of the substrate and one of the film.", "interface_dipole_eV": "How far joining raises the film's levels against the substrate's, from where a common vacuum level puts them."}, "search": ["the learned potential PET-MAD, with D3's dispersion, relaxed 32 placings, and has a work of separation of 2.58 J/m² for this one", "Si₃Ge ends, before relaxing and in one cell of its face, in Si₃Ge, Si₃Ge at 2.0 Å", "MgPd ends, before relaxing and in one cell of its face, in MgPd, MgPd at 2.2 Å", "Si₃Ge's indices are on its ordered cell's axes, and its (112) is the (110) face of its parent diamond structure", "the far face of Si₃Ge, away from the interface, is capped with hydrogen, which the count of atoms includes"], "other_endings": [], "bonding": "shortest distance across 2.40 Å (Pd–Si, the film's atom first); contacts within 1.17 times their covalent radii and 0.7 Å of both atoms' shortest: Pd–Si 7.1 per nm² at 2.40–2.52 Å, Pd–Ge 2.4 per nm² at 2.51 Å, Mg–Ge 4.7 per nm² at 2.75–3.01 Å, Mg–Si 7.1 per nm² at 2.77–2.78 Å", "structure": {"cell_A": [[5.47, 0.0, 0.0], [0.0, 7.754, 0.0], [0.0, 0.0, 50.4]], "symbols": "Si Ge Si Si Si Ge Si Si Si Ge Si Si Si Ge Si Si Si Ge Si Si Si Ge Si Si Si Ge Si Si Si Ge Si Si Si Ge Si Si Si Ge Si Si Si Ge Si Si Si Ge Si Si H H H H Mg Pd Mg Pd Mg Pd Mg Pd Mg Pd Mg Pd Mg Pd Mg Pd Mg Pd Mg Pd Mg Pd Mg Pd Mg Pd Mg Pd Mg Pd Mg Pd Mg Pd Mg Pd", "substrate_atoms": 52, "positions_from_the_learned_potential_A": [[1.41, 3.8, 8.56], [2.72, 5.78, 8.58], [2.72, 1.87, 8.59], [1.35, 7.72, 8.6], [4.11, 1.85, 10.48], [0.01, 3.82, 10.49], [5.47, 7.69, 10.51], [4.1, 5.77, 10.52], [1.37, 7.66, 12.41], [2.73, 1.87, 12.43], [2.74, 5.75, 12.44], [1.37, 3.84, 12.46], [4.1, 5.72, 14.35], [0.0, 7.68, 14.37], [0.0, 3.8, 14.37], [4.1, 1.89, 14.39], [1.37, 3.79, 16.29], [2.74, 5.75, 16.31], [2.74, 1.88, 16.31], [1.37, 7.71, 16.33], [4.1, 1.86, 18.23], [0.0, 3.82, 18.25], [0.0, 7.7, 18.25], [4.1, 5.78, 18.27], [1.37, 7.69, 20.17], [2.74, 1.89, 20.18], [2.74, 5.77, 20.18], [1.37, 3.85, 20.2], [4.1, 5.76, 22.1], [0.0, 7.72, 22.12], [0.0, 3.84, 22.12], [4.1, 1.92, 22.14], [1.37, 3.83, 24.04], [2.74, 5.79, 24.06], [2.74, 1.91, 24.06], [1.37, 7.75, 24.08], [4.09, 1.89, 25.99], [0.01, 3.84, 26.01], [5.46, 7.73, 25.98], [4.11, 5.8, 26.02], [1.37, 7.68, 27.88], [2.71, 1.89, 27.95], [2.74, 5.79, 27.91], [1.39, 3.88, 27.97], [3.96, 5.76, 29.91], [0.1, 7.65, 29.87], [5.4, 3.87, 29.8], [4.17, 1.89, 29.83], [0.53, 3.8, 7.35], [3.62, 5.8, 7.34], [3.58, 1.84, 7.37], [0.48, 7.72, 7.38], [0.24, 1.58, 43.06], [4.8, 6.75, 42.84], [3.89, 0.29, 40.76], [1.16, 0.29, 40.79], [0.25, 1.59, 38.58], [4.8, 6.76, 38.58], [3.88, 0.31, 36.38], [1.15, 0.31, 36.41], [0.24, 1.6, 34.22], [4.81, 6.76, 34.25], [3.85, 0.24, 32.01], [1.17, 0.33, 32.1], [2.07, 6.75, 43.06], [1.15, 4.16, 42.84], [0.25, 5.46, 40.76], [2.98, 5.46, 40.79], [2.07, 6.76, 38.58], [1.16, 4.17, 38.58], [0.27, 5.45, 36.39], [3.0, 5.46, 36.41], [2.08, 6.77, 34.24], [1.2, 4.16, 34.13], [0.33, 5.54, 31.99], [3.01, 5.45, 32.09], [3.89, 4.16, 43.06], [2.98, 1.58, 42.84], [2.07, 2.88, 40.76], [4.8, 2.88, 40.79], [3.89, 4.17, 38.58], [2.98, 1.59, 38.58], [2.08, 2.88, 36.38], [4.81, 2.88, 36.4], [3.92, 4.17, 34.22], [2.97, 1.62, 34.14], [2.08, 2.9, 31.72], [4.82, 2.9, 32.0]], "relaxed_positions_A": [[1.41, 3.8, 8.56], [2.72, 5.78, 8.58], [2.72, 1.87, 8.59], [1.35, 7.72, 8.6], [4.11, 1.85, 10.48], [0.01, 3.82, 10.49], [5.47, 7.69, 10.51], [4.1, 5.77, 10.52], [1.37, 7.66, 12.41], [2.73, 1.87, 12.43], [2.74, 5.75, 12.44], [1.37, 3.84, 12.46], [4.1, 5.72, 14.35], [0.0, 7.68, 14.37], [0.0, 3.8, 14.37], [4.1, 1.89, 14.39], [1.37, 3.79, 16.29], [2.74, 5.75, 16.31], [2.74, 1.88, 16.31], [1.37, 7.71, 16.33], [4.1, 1.86, 18.23], [0.0, 3.82, 18.25], [0.0, 7.7, 18.25], [4.1, 5.78, 18.27], [1.37, 7.69, 20.17], [2.74, 1.89, 20.18], [2.74, 5.77, 20.18], [1.37, 3.85, 20.2], [4.1, 5.76, 22.1], [0.0, 7.72, 22.12], [0.0, 3.84, 22.12], [4.1, 1.92, 22.14], [1.37, 3.83, 24.04], [2.74, 5.79, 24.06], [2.74, 1.91, 24.06], [1.37, 7.75, 24.08], [4.09, 1.89, 25.99], [0.0, 3.84, 26.0], [5.46, 7.73, 25.99], [4.11, 5.8, 26.01], [1.36, 7.68, 27.89], [2.7, 1.9, 27.94], [2.75, 5.79, 27.92], [1.39, 3.88, 27.95], [3.98, 5.75, 29.92], [0.09, 7.67, 29.89], [5.43, 3.87, 29.79], [4.17, 1.91, 29.82], [0.53, 3.8, 7.35], [3.62, 5.8, 7.34], [3.58, 1.84, 7.37], [0.48, 7.72, 7.38], [0.24, 1.58, 43.1], [4.8, 6.75, 42.88], [3.89, 0.3, 40.8], [1.16, 0.3, 40.83], [0.25, 1.59, 38.62], [4.81, 6.76, 38.62], [3.88, 0.31, 36.4], [1.15, 0.32, 36.44], [0.24, 1.6, 34.23], [4.81, 6.76, 34.24], [3.84, 0.25, 32.01], [1.17, 0.33, 32.12], [2.07, 6.75, 43.1], [1.15, 4.17, 42.88], [0.25, 5.47, 40.8], [2.98, 5.47, 40.83], [2.07, 6.76, 38.62], [1.16, 4.18, 38.62], [0.27, 5.47, 36.41], [3.0, 5.46, 36.43], [2.08, 6.77, 34.26], [1.18, 4.16, 34.15], [0.33, 5.53, 31.99], [3.0, 5.45, 32.09], [3.89, 4.17, 43.1], [2.98, 1.59, 42.88], [2.07, 2.88, 40.8], [4.81, 2.88, 40.83], [3.89, 4.18, 38.62], [2.98, 1.59, 38.62], [2.07, 2.89, 36.4], [4.81, 2.89, 36.43], [3.92, 4.18, 34.23], [2.98, 1.62, 34.15], [2.08, 2.89, 31.74], [4.82, 2.89, 32.03]], "largest_force_eV_per_A": 0.024}, "notes_on_the_results": {"warnings": ["Alone, the slab of Si₃Ge has states deep in its gap, as a face that isn't fully reconstructed does. Its bare levels, the dipole and the work may therefore be far from a real surface's, and so may the line-up where the crystals hardly bond."]}, "run_times": ["structure search with the learned potential PET-MAD and D3 (88 atoms): 157 s on 16 vCPUs (AMD EPYC).", "r²SCAN+rVV10 potentials and edges of a bulk crystal in our DFT code (4 atoms): 4 s on 16 vCPUs (AMD EPYC).", "HSE06 band edges of a bulk crystal in our DFT code (4 atoms): 7 s on 16 vCPUs (AMD EPYC).", "r²SCAN+rVV10 relaxation of a slab in our DFT code, 3 runs (36 to 88 atoms): 43 to 422 s each on 16 vCPUs (Intel Xeon).", "r²SCAN+rVV10 single point of a slab in our DFT code, 3 runs (36 to 88 atoms): 26 to 166 s each on 16 vCPUs (AMD EPYC, Intel Xeon)."]}